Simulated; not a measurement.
{"material": "R-3m GeSb₂Te₄(0001) on Pbam Ca₂SnO₄(010)", "family": "junctions of semiconductors and insulators", "design": {"substrate": "Ca2SnO4", "film": "GeSb2Te4", "fit": 1}, "method": "One abrupt interface between two stoichiometric slabs in vacuum, at 0 K, with the film strained to the substrate. Indices are on the axes of each space group's standard setting. Each crystal was relaxed beforehand in r²SCAN+rVV10 in VASP. The learned potential PET-MAD ranked its faces and endings, and with D3 chose the arrangement, and but for magnetic metals and some other magnets set the film's thinning and inner displacements and each slab's far face, which DFT holds as they are. r²SCAN+rVV10 in our DFT code (PAW, 480 eV, dipole correction) relaxed up to 6 Å on each side of the interface, and the same atoms of each slab alone, for up to three pairs of endings. The values are those of the pair with the highest work of separation less the cost of its two cuts, which is the potential's less what the bare slabs gain in DFT. Band edges are those of the unstrained bulk crystals in HSE06, plus any spin–orbit shift, lined up by the atoms' potentials in each slab's middle, and followed to the interface along any field there. The spin–orbit shifts of GeSb₂Te₄ are HSE06's own, on that build. They're how far the whole zone's edges move, against the mean potential, when the coupling is turned on. The spin–orbit shifts of Ca₂SnO₄ are from r²SCAN in VASP.", "check_against_measurements": {"summary": "The valence offsets were compared with published measurements on 103 pairs, whatever face was measured, and the conduction offsets on 40, many of them derived from measured gaps. They were 0.91 and 0.93 eV off (root mean square). Half of the valence offsets were within 0.38 eV, but 19 missed by over 1 eV, and the worst by 3.9 eV. Sorted afterwards, those with a face that is said to be made neutral by a partly filled plane, or with a warning of a field, did no better than predicting no change, and those with a gap of over 6 eV were about 1.2 eV off. The work and the dipole are unchecked. About a fifth of the library was added after this comparison: most of its magnets, ordered alloys and semimetals, every crystal of over 24 atoms, and those with Pr, Nd or a noble gas.", "properties": {"valence offset": {"bar": "missed, with a mean error in a change of 0.92 eV, against a bar of 0.35 and 1.76 for predicting no change", "least_change_taken_as_resolved": "0.95 eV"}, "conduction offset": {"bar": "missed, with a mean error in a change of 0.70 eV, against a bar of 0.35 and 1.42 for predicting no change", "least_change_taken_as_resolved": "0.95 eV"}}}, "known_limit": "Our DFT code often warns that a k-mesh, which is shifted off Γ, lacks the crystal's symmetry. For 107 bulk crystals with that warning, the HSE06 gaps were within 0.1 eV of VASP's. Its effect on the slabs is untested.", "warnings": ["GeSb₂Te₄ is a small ordered cell, which stands for a crystal whose mixed atoms are usually disordered. Its gap and band edges may differ from a random one's by a few tenths of an eV.", "Nothing tests how far the two crystals would react in time, or whether this interface could be grown. Other faces, endings or oxygen contents can give very different values."], "caution": "Some of these results are doubtful; see the notes after them.", "substrate": {"formula": "Ca2SnO4", "space_group": "Pbam", "lattice_lengths_A": [5.748, 9.68, 3.268], "face": "(010)", "cells_in_the_ending": 1, "outer_planes_before_relaxing": "CaO, CaO at 1.3 Å, O at 2.6 Å", "on_the_relaxed_bare_face": "each element's outermost atom lies at a depth of 0.0 Å for O, 0.0 Å for Ca and 2.9 Å for Sn", "hse06_gap_eV": 4.47, "r2scan_rvv10_gap_without_spin_orbit_coupling_eV": 3.46, "spin_orbit_coupling_included": true, "bare_ionisation_energy_eV": 6.04, "bare_electron_affinity_eV": 1.57}, "film": {"formula": "GeSb2Te4", "space_group": "R-3m", "lattice_lengths_A": [4.26, 4.26, 41.25], "face": "(0001)", "cells_in_the_ending": 1, "outer_planes_before_relaxing": "Te, Sb at 1.7 Å", "on_the_relaxed_bare_face": "each element's outermost atom lies at a depth of 0.0 Å for Te, 1.7 Å for Sb and 5.3 Å for Ge", "note": "The lattice lengths are the unstrained crystal's, and the bare levels the strained film's.", "hse06_gap_eV": 0.12, "r2scan_rvv10_gap_without_spin_orbit_coupling_eV": 0.31, "spin_orbit_coupling_included": true, "bare_ionisation_energy_eV": 4.62, "bare_electron_affinity_eV": 4.5}, "fit": "7 cells of GeSb₂Te₄(0001) on 6 of Ca₂SnO₄(010), with [5-4-10] along [103], in 112.7 Å² and 266 atoms; the film is strained by +2.0% and +0.4% in the plane and −1.4% along its normal", "values": {"valence_offset_eV": 2.58, "conduction_offset_eV": -1.77, "work_of_separation_J_per_m2": 0.46, "shortest_distance_across_A": 2.15, "interface_dipole_eV": 1.15, "alignment": "straddling (type I), with the lower conduction edge in GeSb₂Te₄ and the higher valence edge in GeSb₂Te₄"}, "standard_errors": {}, "definitions": {"valence_offset_eV": "The film's valence edge less the substrate's.", "conduction_offset_eV": "The film's conduction edge less the substrate's.", "work_of_separation_J_per_m2": "The energy to part the interface into two relaxed slabs, with the film still strained.", "shortest_distance_across_A": "The shortest distance between an atom of the substrate and one of the film.", "interface_dipole_eV": "How far joining raises the film's levels against the substrate's, from where a common vacuum level puts them."}, "search": ["the learned potential PET-MAD, with D3's dispersion, relaxed 48 placings of 3 pairs of endings, and has a work of separation of 0.53 J/m² for this one", "Ca₂SnO₄ ends, before relaxing and in one cell of its face, in CaO, CaO at 1.3 Å, O at 2.6 Å", "GeSb₂Te₄ ends, before relaxing and in one cell of its face, in Te, Sb at 1.7 Å"], "other_endings": ["in the same DFT with Ca₂SnO₄ ending in CaO, O at 1.4 Å, Sn at 1.9 Å, O at 2.3 Å, which ranks 0.07 J/m² behind: valence offset +1.90 eV, conduction offset −2.45 eV, dipole +0.52 eV and work of separation 0.39 J/m², with a bare ionisation energy of 6.00 eV for Ca₂SnO₄ and Te–O nearest across (its joined cell's furthest atom, of Ca, moved 0.28 Å)", "in the same DFT with Ca₂SnO₄ ending in O, Sn at 0.5 Å, O at 1.0 Å, CaO at 2.3 Å, which ranks 0.08 J/m² behind: valence offset +2.58 eV, conduction offset −1.77 eV, dipole −0.70 eV and work of separation 0.38 J/m², with a bare ionisation energy of 7.90 eV for Ca₂SnO₄ and Te–O nearest across (its joined cell's furthest atom, of O, moved 0.24 Å)"], "bonding": "shortest distance across 2.15 Å (Te–O, the film's atom first); contacts within 1.17 times their covalent radii and 0.7 Å of both atoms' shortest: Te–O 0.9 per nm² at 2.15 Å, Te–Ca 5.3 per nm² at 3.16–3.50 Å", "structure": {"cell_A": [[9.804, 5.748, 0.0], [-9.804, 5.748, 0.0], [0.0, 0.0, 60.48]], "symbols": "O Sn O Ca O O Ca O Sn O Ca O O Ca O Sn O Ca O O Ca O Sn O Ca O O Ca O Sn O Ca O O Ca O Sn O Ca O O Ca O Sn O Ca O O Ca O Sn O Ca O O Ca O Sn O Ca O O Ca O Sn O Ca O O Ca O Sn O Ca O O Ca O Sn O Ca O O Ca O Sn O Ca O O Ca O Sn O Ca O O Ca O Sn O Ca O O Ca O Sn O Ca O O Ca O Sn O Ca O O Ca O Sn O Ca O O Ca O Sn O Ca O O Ca O Sn O Ca O O Ca O Sn O Ca O O Ca O Sn O Ca O O Ca O Sn O Ca O O Ca O Sn O Ca O O Ca Te Sb Te Ge Te Sb Te Te Sb Te Ge Te Sb Te Te Sb Te Ge Te Sb Te Te Sb Te Ge Te Sb Te Te Sb Te Ge Te Sb Te Te Sb Te Ge Te Sb Te Te Sb Te Ge Te Sb Te Te Sb Te Ge Te Sb Te Te Sb Te Ge Te Sb Te Te Sb Te Ge Te Sb Te Te Sb Te Ge Te Sb Te Te Sb Te Ge Te Sb Te Te Sb Te Ge Te Sb Te Te Sb Te Ge Te Sb Te", "substrate_atoms": 168, "positions_from_the_learned_potential_A": [[-6.54, 6.83, 7.8], [-4.9, 5.71, 8.41], [3.27, 4.42, 8.78], [3.27, 2.47, 9.98], [-4.9, 6.54, 10.24], [4.9, 3.65, 11.25], [3.27, 5.34, 11.43], [-6.54, 7.32, 12.68], [-4.9, 8.62, 13.12], [3.27, 4.18, 13.6], [-6.54, 6.15, 14.88], [-4.9, 7.84, 14.99], [4.9, 4.96, 16.09], [3.27, 3.28, 16.2], [-6.54, 7.05, 17.49], [-4.9, 5.75, 17.96], [3.27, 4.44, 18.44], [3.27, 2.47, 19.72], [-4.9, 6.53, 19.83], [4.9, 3.66, 20.91], [3.27, 5.35, 21.04], [-6.54, 7.34, 22.33], [4.9, 2.89, 22.79], [3.29, 4.22, 23.26], [-6.53, 6.21, 24.55], [-4.9, 7.96, 24.71], [4.9, 5.08, 25.91], [3.21, 3.51, 25.69], [-3.27, 6.83, 7.8], [-1.63, 5.71, 8.41], [6.54, 4.42, 8.78], [-3.27, 8.22, 9.98], [-1.64, 6.54, 10.24], [-1.64, 9.4, 11.25], [6.53, 5.34, 11.43], [-3.27, 7.32, 12.68], [-1.63, 8.62, 13.12], [6.54, 4.18, 13.6], [-3.27, 6.15, 14.88], [-1.63, 7.84, 14.99], [8.17, 4.96, 16.09], [-3.27, 9.02, 16.2], [-3.27, 7.05, 17.49], [-1.63, 5.75, 17.96], [6.54, 4.44, 18.44], [-3.27, 8.22, 19.72], [-1.63, 6.53, 19.83], [-1.65, 9.41, 20.92], [6.53, 5.35, 21.04], [-3.27, 7.34, 22.33], [-1.63, 8.65, 22.79], [6.51, 4.21, 23.25], [-3.27, 6.21, 24.55], [-1.63, 7.92, 24.68], [8.15, 5.04, 25.62], [-3.2, 9.24, 25.72], [-0.0, 1.08, 7.8], [-8.17, 5.71, 8.41], [0.0, 4.42, 8.78], [-0.0, 2.47, 9.98], [-8.17, 6.54, 10.24], [1.63, 3.65, 11.25], [-0.0, 5.34, 11.43], [-0.0, 1.57, 12.68], [1.63, 2.87, 13.12], [-0.0, 4.18, 13.6], [-0.0, 0.4, 14.88], [1.63, 2.09, 14.99], [1.63, 4.96, 16.09], [-0.0, 3.28, 16.2], [-0.0, 1.31, 17.49], [-8.17, 5.75, 17.96], [-0.0, 4.44, 18.44], [-0.0, 2.47, 19.72], [-8.17, 6.53, 19.83], [1.64, 3.66, 20.92], [-0.0, 5.35, 21.04], [0.0, 1.59, 22.32], [1.63, 2.91, 22.8], [0.01, 4.21, 23.21], [0.01, 0.46, 24.54], [1.62, 2.18, 24.69], [1.64, 5.05, 25.66], [-0.02, 3.56, 25.8], [-0.0, 6.83, 7.8], [1.63, 5.71, 8.41], [0.0, 10.17, 8.78], [-0.0, 8.22, 9.98], [1.63, 6.54, 10.24], [1.63, 9.4, 11.25], [-0.0, 11.09, 11.43], [-0.0, 7.32, 12.68], [1.63, 8.62, 13.12], [-0.0, 9.93, 13.6], [-0.0, 6.15, 14.88], [1.63, 7.84, 14.99], [-8.17, 4.96, 16.09], [-0.0, 9.02, 16.2], [-0.0, 7.05, 17.49], [1.63, 5.75, 17.96], [-0.0, 10.19, 18.44], [-0.0, 8.22, 19.72], [1.63, 6.53, 19.83], [1.63, 9.41, 20.9], [-0.0, 11.1, 21.04], [-0.01, 7.34, 22.31], [1.63, 8.64, 22.77], [-0.0, 9.95, 23.21], [-0.01, 6.19, 24.54], [1.63, 7.9, 24.67], [-8.17, 5.05, 25.62], [0.03, 9.29, 25.7], [3.27, 6.83, 7.8], [4.9, 5.71, 8.41], [-6.54, 4.42, 8.78], [3.27, 8.22, 9.98], [4.9, 6.54, 10.24], [-4.9, 3.65, 11.25], [-6.54, 5.34, 11.43], [3.27, 7.32, 12.68], [4.9, 8.62, 13.12], [-6.54, 4.18, 13.6], [3.27, 6.15, 14.88], [4.9, 7.84, 14.99], [-4.9, 4.96, 16.09], [3.27, 9.02, 16.2], [3.27, 7.05, 17.49], [4.9, 5.75, 17.96], [-6.54, 4.44, 18.44], [3.27, 8.22, 19.72], [4.9, 6.53, 19.83], [-4.9, 3.65, 20.91], [-6.53, 5.34, 21.04], [3.26, 7.33, 22.32], [-4.9, 2.88, 22.78], [-6.53, 4.18, 23.21], [3.22, 6.22, 24.53], [4.9, 7.86, 24.68], [-4.9, 5.05, 25.6], [3.27, 9.31, 25.64], [6.54, 6.83, 7.8], [8.17, 5.71, 8.41], [-3.27, 4.42, 8.78], [-3.27, 2.47, 9.98], [8.17, 6.54, 10.24], [-1.64, 3.65, 11.25], [-3.27, 5.34, 11.43], [6.54, 7.32, 12.68], [-1.63, 2.87, 13.12], [-3.27, 4.18, 13.6], [6.54, 6.15, 14.88], [-1.63, 2.09, 14.99], [-1.63, 4.96, 16.09], [-3.27, 3.28, 16.2], [6.54, 7.05, 17.49], [8.17, 5.75, 17.96], [-3.27, 4.44, 18.44], [-3.27, 2.47, 19.72], [8.17, 6.53, 19.83], [-1.63, 3.66, 20.91], [-3.27, 5.34, 21.04], [6.54, 7.33, 22.32], [-1.62, 2.91, 22.79], [-3.27, 4.19, 23.22], [6.59, 6.22, 24.52], [-1.63, 2.17, 24.69], [-1.63, 5.05, 25.61], [-3.28, 3.56, 25.69], [-5.76, 6.56, 52.68], [2.18, 2.47, 51.01], [4.52, 3.3, 49.02], [-5.74, 6.6, 47.38], [2.2, 2.49, 45.71], [-8.07, 5.79, 43.73], [-5.73, 6.61, 42.05], [2.19, 2.48, 39.15], [4.52, 3.3, 37.47], [-5.74, 6.6, 35.49], [2.19, 2.49, 33.82], [-8.02, 5.8, 32.2], [-5.68, 6.61, 30.3], [2.2, 2.51, 28.56], [-0.16, 1.63, 52.68], [-2.02, 3.29, 51.01], [0.32, 4.12, 49.02], [-0.14, 1.67, 47.38], [-2.0, 3.31, 45.71], [7.34, 6.61, 43.73], [-0.12, 1.68, 42.05], [-2.01, 3.3, 39.15], [0.32, 4.13, 37.47], [-0.14, 1.67, 35.49], [-2.01, 3.31, 33.82], [7.39, 6.61, 32.22], [-0.15, 1.66, 30.34], [-1.99, 3.3, 28.66], [1.24, 9.02, 52.68], [-0.62, 10.68, 51.01], [-8.08, 5.76, 49.02], [1.26, 9.06, 47.38], [-0.6, 10.7, 45.71], [-1.07, 8.25, 43.73], [1.28, 9.07, 42.05], [-0.61, 10.69, 39.15], [-8.08, 5.77, 37.47], [1.26, 9.06, 35.49], [-0.61, 10.7, 33.82], [-1.17, 8.32, 32.14], [1.23, 9.04, 30.23], [-0.54, 10.71, 28.58], [5.44, 8.2, 52.68], [-6.22, 4.11, 51.01], [-3.88, 4.94, 49.02], [5.46, 8.24, 47.38], [-6.2, 4.13, 45.71], [3.14, 7.43, 43.73], [5.48, 8.25, 42.05], [-6.21, 4.12, 39.15], [-3.88, 4.95, 37.47], [5.46, 8.24, 35.49], [-6.21, 4.13, 33.82], [3.17, 7.44, 32.24], [5.39, 8.02, 30.19], [-6.16, 4.1, 28.73], [6.84, 4.1, 52.68], [4.98, 5.75, 51.01], [7.33, 6.58, 49.02], [6.86, 4.13, 47.38], [5.0, 5.78, 45.71], [4.54, 3.32, 43.73], [6.88, 4.14, 42.05], [4.99, 5.76, 39.15], [7.32, 6.59, 37.47], [6.87, 4.13, 35.49], [5.0, 5.78, 33.82], [4.51, 3.35, 32.17], [6.86, 4.14, 30.07], [5.0, 5.81, 27.94], [-1.56, 5.74, 52.68], [-3.42, 7.39, 51.01], [-1.08, 8.23, 49.02], [-1.54, 5.78, 47.38], [-3.4, 7.42, 45.71], [-3.87, 4.97, 43.73], [-1.53, 5.79, 42.05], [-3.41, 7.4, 39.15], [-1.08, 8.23, 37.47], [-1.54, 5.78, 35.49], [-3.41, 7.42, 33.82], [-3.85, 5.01, 32.18], [-1.44, 5.82, 30.18], [-3.37, 7.43, 28.48], [2.64, 4.92, 52.68], [0.78, 6.57, 51.01], [3.12, 7.41, 49.02], [2.66, 4.96, 47.38], [0.8, 6.6, 45.71], [0.33, 4.14, 43.73], [2.68, 4.97, 42.05], [0.79, 6.58, 39.15], [3.12, 7.41, 37.47], [2.66, 4.95, 35.49], [0.79, 6.6, 33.82], [0.4, 4.18, 32.09], [2.8, 5.01, 29.96], [0.81, 6.7, 28.4]], "relaxed_positions_A": [[-6.54, 6.83, 7.8], [-4.9, 5.71, 8.41], [3.27, 4.42, 8.78], [3.27, 2.47, 9.98], [-4.9, 6.54, 10.24], [4.9, 3.65, 11.25], [3.27, 5.34, 11.43], [-6.54, 7.32, 12.68], [-4.9, 8.62, 13.12], [3.27, 4.18, 13.6], [-6.54, 6.15, 14.88], [-4.9, 7.84, 14.99], [4.9, 4.96, 16.09], [3.27, 3.28, 16.2], [-6.54, 7.05, 17.49], [-4.9, 5.75, 17.96], [3.27, 4.44, 18.44], [3.27, 2.47, 19.72], [-4.9, 6.53, 19.83], [4.9, 3.66, 20.92], [3.27, 5.34, 21.03], [-6.54, 7.33, 22.33], [4.9, 2.88, 22.79], [3.29, 4.2, 23.27], [-6.54, 6.19, 24.55], [-4.91, 7.94, 24.71], [4.91, 5.07, 25.92], [3.21, 3.49, 25.69], [-3.27, 6.83, 7.8], [-1.63, 5.71, 8.41], [6.54, 4.42, 8.78], [-3.27, 8.22, 9.98], [-1.64, 6.54, 10.24], [-1.64, 9.4, 11.25], [6.53, 5.34, 11.43], [-3.27, 7.32, 12.68], [-1.63, 8.62, 13.12], [6.54, 4.18, 13.6], [-3.27, 6.15, 14.88], [-1.63, 7.84, 14.99], [8.17, 4.96, 16.09], [-3.27, 9.02, 16.2], [-3.27, 7.05, 17.49], [-1.63, 5.75, 17.96], [6.54, 4.44, 18.44], [-3.27, 8.22, 19.72], [-1.63, 6.53, 19.83], [-1.65, 9.41, 20.92], [6.53, 5.35, 21.03], [-3.27, 7.33, 22.33], [-1.63, 8.63, 22.79], [6.51, 4.19, 23.27], [-3.27, 6.18, 24.55], [-1.63, 7.9, 24.68], [8.15, 5.02, 25.64], [-3.21, 9.22, 25.69], [-0.0, 1.08, 7.8], [-8.17, 5.71, 8.41], [0.0, 4.42, 8.78], [-0.0, 2.47, 9.98], [-8.17, 6.54, 10.24], [1.63, 3.65, 11.25], [-0.0, 5.34, 11.43], [0.0, 1.57, 12.68], [1.63, 2.87, 13.12], [0.0, 4.18, 13.6], [0.0, 0.4, 14.88], [1.63, 2.09, 14.99], [1.63, 4.96, 16.09], [0.0, 3.28, 16.2], [0.0, 1.31, 17.49], [-8.17, 5.75, 17.96], [0.0, 4.44, 18.44], [0.0, 2.47, 19.72], [-8.17, 6.53, 19.83], [1.64, 3.66, 20.92], [0.0, 5.34, 21.03], [0.0, 1.58, 22.32], [1.63, 2.89, 22.8], [0.01, 4.19, 23.23], [0.01, 0.44, 24.54], [1.62, 2.16, 24.7], [1.64, 5.04, 25.68], [-0.02, 3.54, 25.79], [-0.0, 6.83, 7.8], [1.63, 5.71, 8.41], [0.0, 10.17, 8.78], [-0.0, 8.22, 9.98], [1.63, 6.54, 10.24], [1.63, 9.4, 11.25], [-0.0, 11.09, 11.43], [0.0, 7.32, 12.68], [1.63, 8.62, 13.12], [0.0, 9.93, 13.6], [0.0, 6.15, 14.88], [1.63, 7.84, 14.99], [-8.17, 4.96, 16.09], [0.0, 9.02, 16.2], [0.0, 7.05, 17.49], [1.63, 5.75, 17.96], [0.0, 10.19, 18.44], [0.0, 8.22, 19.72], [1.63, 6.53, 19.83], [1.63, 9.41, 20.91], [-0.0, 11.1, 21.03], [-0.01, 7.33, 22.31], [1.63, 8.63, 22.77], [-0.0, 9.93, 23.23], [-0.02, 6.17, 24.54], [1.63, 7.88, 24.67], [-8.18, 5.02, 25.63], [0.03, 9.26, 25.69], [3.27, 6.83, 7.8], [4.9, 5.71, 8.41], [-6.54, 4.42, 8.78], [3.27, 8.22, 9.98], [4.9, 6.54, 10.24], [-4.9, 3.65, 11.25], [-6.54, 5.34, 11.43], [3.27, 7.32, 12.68], [4.9, 8.62, 13.12], [-6.54, 4.18, 13.6], [3.27, 6.15, 14.88], [4.9, 7.84, 14.99], [-4.9, 4.96, 16.09], [3.27, 9.02, 16.2], [3.27, 7.05, 17.49], [4.9, 5.75, 17.96], [-6.54, 4.44, 18.44], [3.27, 8.22, 19.72], [4.9, 6.53, 19.83], [-4.9, 3.65, 20.92], [-6.53, 5.34, 21.03], [3.27, 7.31, 22.32], [-4.9, 2.87, 22.79], [-6.53, 4.17, 23.22], [3.22, 6.2, 24.52], [4.9, 7.84, 24.7], [-4.9, 5.03, 25.61], [3.27, 9.28, 25.65], [6.54, 6.83, 7.8], [8.17, 5.71, 8.41], [-3.27, 4.42, 8.78], [-3.27, 2.47, 9.98], [8.17, 6.54, 10.24], [-1.64, 3.65, 11.25], [-3.27, 5.34, 11.43], [6.54, 7.32, 12.68], [-1.63, 2.87, 13.12], [-3.27, 4.18, 13.6], [6.54, 6.15, 14.88], [-1.63, 2.09, 14.99], [-1.63, 4.96, 16.09], [-3.27, 3.28, 16.2], [6.54, 7.05, 17.49], [8.17, 5.75, 17.96], [-3.27, 4.44, 18.44], [-3.27, 2.47, 19.72], [8.17, 6.53, 19.83], [-1.63, 3.66, 20.92], [-3.27, 5.34, 21.03], [6.55, 7.32, 22.33], [-1.62, 2.89, 22.8], [-3.27, 4.17, 23.23], [6.59, 6.21, 24.51], [-1.63, 2.15, 24.7], [-1.64, 5.03, 25.63], [-3.28, 3.54, 25.71], [-5.75, 6.58, 52.72], [2.19, 2.49, 51.05], [4.54, 3.32, 49.06], [-5.73, 6.62, 47.43], [2.21, 2.52, 45.75], [-8.06, 5.81, 43.77], [-5.72, 6.63, 42.09], [2.2, 2.5, 39.19], [4.53, 3.33, 37.52], [-5.73, 6.62, 35.53], [2.21, 2.52, 33.86], [-8.02, 5.83, 32.23], [-5.68, 6.63, 30.36], [2.21, 2.53, 28.61], [-0.15, 1.66, 52.72], [-2.01, 3.31, 51.05], [0.33, 4.15, 49.06], [-0.13, 1.7, 47.43], [-1.99, 3.34, 45.75], [7.35, 6.63, 43.77], [-0.11, 1.71, 42.09], [-2.0, 3.32, 39.19], [0.33, 4.15, 37.52], [-0.13, 1.69, 35.53], [-2.0, 3.34, 33.86], [7.38, 6.62, 32.24], [-0.16, 1.69, 30.39], [-1.97, 3.31, 28.69], [1.25, 9.05, 52.72], [-0.61, 10.7, 51.05], [-8.07, 5.79, 49.06], [1.27, 9.09, 47.43], [-0.59, 10.73, 45.75], [-1.05, 8.28, 43.77], [1.29, 9.1, 42.09], [-0.6, 10.71, 39.19], [-8.07, 5.79, 37.52], [1.27, 9.08, 35.53], [-0.6, 10.73, 33.86], [-1.11, 8.3, 32.19], [1.23, 9.06, 30.22], [-0.54, 10.77, 28.55], [5.45, 8.23, 52.72], [-6.21, 4.13, 51.05], [-3.87, 4.97, 49.06], [5.47, 8.27, 47.43], [-6.19, 4.16, 45.75], [3.15, 7.45, 43.77], [5.49, 8.28, 42.09], [-6.2, 4.15, 39.19], [-3.87, 4.97, 37.52], [5.48, 8.26, 35.53], [-6.2, 4.16, 33.86], [3.16, 7.44, 32.24], [5.38, 8.02, 30.22], [-6.15, 4.12, 28.73], [6.86, 4.12, 52.72], [4.99, 5.78, 51.05], [7.34, 6.61, 49.06], [6.87, 4.16, 47.43], [5.01, 5.8, 45.75], [4.55, 3.35, 43.77], [6.89, 4.17, 42.09], [5.0, 5.79, 39.19], [7.33, 6.61, 37.52], [6.88, 4.16, 35.53], [5.01, 5.8, 33.86], [4.52, 3.38, 32.18], [6.86, 4.21, 30.04], [5.0, 5.78, 27.94], [-1.55, 5.76, 52.72], [-3.41, 7.42, 51.05], [-1.07, 8.25, 49.06], [-1.53, 5.8, 47.43], [-3.39, 7.44, 45.75], [-3.86, 4.99, 43.77], [-1.51, 5.81, 42.09], [-3.4, 7.43, 39.19], [-1.07, 8.26, 37.52], [-1.53, 5.8, 35.53], [-3.4, 7.44, 33.86], [-3.83, 5.05, 32.21], [-1.45, 5.84, 30.23], [-3.36, 7.47, 28.51], [2.65, 4.94, 52.72], [0.79, 6.6, 51.05], [3.14, 7.43, 49.06], [2.67, 4.98, 47.43], [0.81, 6.62, 45.75], [0.35, 4.17, 43.77], [2.69, 4.99, 42.09], [0.8, 6.61, 39.19], [3.13, 7.44, 37.52], [2.67, 4.98, 35.53], [0.81, 6.62, 33.86], [0.36, 4.2, 32.16], [2.82, 5.06, 30.01], [0.84, 6.72, 28.41]], "largest_force_eV_per_A": 0.047}, "notes_on_the_results": {"warnings": ["Spin–orbit coupling may close or invert GeSb₂Te₄'s gap, so its edges may be out by a few tenths of an eV.", "The comparison with measurements had no search of the whole zone, and took every spin–orbit shift from r²SCAN, so it doesn't test how the edges of GeSb₂Te₄ are found here."]}, "run_times": ["structure search with the learned potential PET-MAD and D3 (266 atoms): 422 s on 16 vCPUs (Intel Xeon).", "r²SCAN+rVV10 potentials and edges of a bulk crystal in our DFT code, 2 runs (7 to 14 atoms): 17 to 18 s each on 16 vCPUs (Intel Xeon).", "HSE06 band edges of a bulk crystal in our DFT code, 2 runs (7 to 14 atoms): 13 to 31 s each on 16 vCPUs (AMD EPYC).", "r²SCAN+rVV10 relaxation of a slab in our DFT code, 7 runs (98 to 266 atoms): 76 to 2,921 s each on 16 vCPUs (AMD EPYC, Intel Xeon).", "r²SCAN+rVV10 single point of a slab in our DFT code, 7 runs (98 to 266 atoms): 38 to 1,056 s each on 16 vCPUs (AMD EPYC, Intel Xeon).", "HSE06 band edges of Ca₂SnO₄, at listed points and over the zone, in our DFT code (14 atoms): 14 s on 16 vCPUs (AMD EPYC).", "HSE06 band edges of GeSb₂Te₄, at listed points and over the zone, in our DFT code (7 atoms): 35 s on 16 vCPUs (Intel Xeon).", "HSE06 band edges of GeSb₂Te₄ over the zone, without and with spin–orbit coupling, each started from r²SCAN, in our DFT code (7 atoms): 131 s on 16 vCPUs (Intel Xeon)."]}